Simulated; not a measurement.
{"material": "Cmc2₁ MoP₂(021) on C2/c ZnSiO₃(110)", "family": "metals on semiconductors and insulators", "design": {"substrate": "ZnSiO3", "film": "MoP2", "fit": 1}, "method": "One abrupt interface between two stoichiometric slabs in vacuum, at 0 K, with the film strained to the substrate. Indices are on the axes of each space group's standard setting. Each crystal was relaxed beforehand in r²SCAN+rVV10 in VASP. The learned potential PET-MAD ranked its faces and endings, and with D3 chose the arrangement, and but for magnetic metals and some other magnets set the film's thinning and inner displacements and each slab's far face, which DFT holds as they are. r²SCAN+rVV10 in our DFT code (PAW, 480 eV, dipole correction) relaxed up to 6 Å on each side of the interface, and the same atoms of each slab alone, for up to three pairs of endings. The values are those of the pair with the highest work of separation less the cost of its two cuts, which is the potential's less what the bare slabs gain in DFT. Band edges are those of the unstrained bulk crystals in HSE06, plus any spin–orbit shift from r²SCAN in VASP, lined up by the atoms' potentials in each slab's middle, and followed to the interface along any field there.", "check_against_measurements": {"summary": "The barriers were compared with published measurements on 249 pairs, whatever face was measured and with a pair's two barriers related by its measured gap, and were 0.45 eV off for electrons and 0.53 for holes (root mean square), with the largest misses on wide gaps. Their differences between two substrates under one metal beat predicting none, though for electrons only narrowly without the gaps of over 5 eV, but those between two metals on one substrate didn't: they were 0.44 eV off against 0.38, though 70% of those measured at 0.2 eV or more had the right sign. The works were compared with those of 62 pairs, mostly from liquid drops on ceramics or glass and then raised by 28% (the median by which the solid metals' calculated surface energies exceed their liquids' measured surface tensions), and were 0.76 J/m² too high on average, most of all on nitrides, SiC and diamond, and their differences were worse than predicting none (1.04 against 0.54 J/m²). The dipole is unchecked. Where two metals' barriers were calculated to differ by 0.65 eV or more, the measured difference was typically a third of that, so a ranking of metals is the calculation's, and may not hold in real contacts. The 25 electron barriers that were calculated at 0.6 eV or less, with 1.5 eV or more for holes, were 0.5 eV too low on average. About a fifth of the library was added after this comparison: most of its magnets, ordered alloys and semimetals, every crystal of over 24 atoms, and those with Pr, Nd or a noble gas. Eleven electron barriers with those metals, seven of them Cr's, were then 0.77 eV off, or 0.43 without Cr on BN, which was 2.2 eV too low. Three more were stopped unfinished.", "properties": {"electron barrier": {"bar": "missed, with an error in a change of substrate of 0.63 eV, against a bar of 0.40 and 1.31 for predicting no change", "least_change_taken_as_resolved": "0.65 eV"}, "hole barrier": {"bar": "missed, with an error in a change of substrate of 0.80 eV, against a bar of 0.40 and 1.71 for predicting no change", "least_change_taken_as_resolved": "0.8 eV"}}, "failed": {"a barrier's change between two metals on one substrate": "an error of 0.44 eV, against a bar of 0.40 and 0.38 for predicting no change", "work of separation": "an error in a change of 1.04 J/m², against a bar of 0.45 and 0.54 for predicting no change"}}, "known_limit": "Against measurements of liquid metals on crystals with a gap, this method's works of separation did worse than predicting no change. They are those of ideal, clean faces, and can be many times the measured ones, above all on diamond, SiC and nitrides.", "warnings": ["Nothing tests how far the two crystals would react in time, or whether this interface could be grown. Other faces, endings or oxygen contents can give very different values."], "caution": "Some of these results are doubtful; see the notes after them.", "substrate": {"formula": "ZnSiO3", "space_group": "C2/c", "lattice_lengths_A": [9.714, 9.108, 5.284], "face": "(110)", "cells_in_the_ending": 1, "outer_planes_before_relaxing": "O, ZnO at 0.5 Å, ZnSiO at 1.2 Å, O at 1.9 Å", "on_the_relaxed_bare_face": "each element's outermost atom lies at a depth of 0.0 Å for O, 0.6 Å for Zn and 1.0 Å for Si", "hse06_gap_eV": 5.55, "r2scan_rvv10_gap_without_spin_orbit_coupling_eV": 4.15, "spin_orbit_coupling_included": true, "bare_ionisation_energy_eV": 9.29, "bare_electron_affinity_eV": 3.74}, "film": {"formula": "MoP2", "space_group": "Cmc2_1", "lattice_lengths_A": [3.156, 11.183, 4.99], "face": "(021)", "cells_in_the_ending": 1, "outer_planes_before_relaxing": "P, Mo at 0.8 Å, Mo at 1.2 Å, P at 1.6 Å", "on_the_relaxed_bare_face": "each element's outermost atom lies at a depth of 0.0 Å for P and 0.8 Å for Mo", "note": "The lattice lengths are the unstrained crystal's, and the bare levels the strained film's.", "bare_work_function_eV": 4.8}, "fit": "3 cells of MoP₂(021) on 2 of ZnSiO₃(110), with [11-2] along [1-12], in 67.9 Å² and 192 atoms; the film is strained by +0.7% and −5.0% in the plane and +1.2% along its normal", "values": {"electron_barrier_eV": 2.58, "hole_barrier_eV": 2.97, "work_of_separation_J_per_m2": 1.2, "shortest_distance_across_A": 1.62, "interface_dipole_eV": -1.52}, "standard_errors": {}, "definitions": {"electron_barrier_eV": "The substrate's conduction edge less the Fermi level.", "hole_barrier_eV": "The Fermi level less the substrate's valence edge.", "work_of_separation_J_per_m2": "The energy to part the interface into two relaxed slabs, with the film still strained.", "shortest_distance_across_A": "The shortest distance between an atom of the substrate and one of the film.", "interface_dipole_eV": "How far joining raises the film's levels against the substrate's, from where a common vacuum level puts them."}, "search": ["the learned potential PET-MAD, with D3's dispersion, relaxed 32 placings, and has a work of separation of 1.09 J/m² for this one", "ZnSiO₃ ends, before relaxing and in one cell of its face, in O, ZnO at 0.5 Å, ZnSiO at 1.2 Å, O at 1.9 Å", "MoP₂ ends, before relaxing and in one cell of its face, in P, Mo at 0.8 Å, Mo at 1.2 Å, P at 1.6 Å"], "other_endings": [], "bonding": "shortest distance across 1.62 Å (P–O, the film's atom first); contacts within 1.17 times their covalent radii and 0.7 Å of both atoms' shortest: P–O 1.5 per nm² at 1.62 Å, Mo–O 2.9 per nm² at 2.07–2.54 Å, P–Zn 2.9 per nm² at 2.37–2.50 Å, Mo–Zn 4.4 per nm² at 2.71–2.89 Å", "structure": {"cell_A": [[3.541, 6.426, 0.0], [-7.027, 6.426, 0.0], [0.0, 0.0, 48.0]], "symbols": "O Zn O O Si Zn O O O Si Si O O O Zn Si O O Zn O O Zn O O Si Zn O O O Si Si O O O Zn Si O O Zn O O Zn O O Si Zn O O O Si Si O O O Zn Si O O Zn O O Zn O O Si Zn O O O Si Si O O O Zn Si O O Zn O O Zn O O Si Zn O O O Si Si O O O Zn Si O O Zn O O Zn O O Si Zn O O O Si Si O O O Zn Si O O Zn O P P P Mo Mo P P P P Mo Mo P P P P Mo Mo P P P P Mo Mo P P P P Mo Mo P P P P Mo Mo P P P P Mo Mo P P P P Mo Mo P P P P Mo Mo P P P P Mo Mo P P P P Mo Mo P P P P Mo Mo P", "substrate_atoms": 120, "positions_from_the_learned_potential_A": [[0.34, 5.27, 6.9], [-5.6, 6.94, 7.54], [0.41, 2.44, 7.4], [3.28, 6.35, 8.32], [0.43, 4.02, 7.87], [-2.74, 8.15, 8.57], [1.71, 4.19, 8.89], [-4.49, 7.51, 9.1], [-0.94, 3.98, 8.87], [-3.94, 11.44, 9.18], [-4.94, 7.82, 10.62], [0.55, 2.02, 10.6], [-4.05, 11.81, 10.75], [-3.81, 8.9, 11.14], [1.37, 4.83, 11.59], [-0.55, 2.44, 11.75], [-4.92, 6.61, 11.7], [-0.18, 3.92, 12.26], [-1.27, 5.7, 12.47], [-2.24, 7.7, 12.88], [2.35, 5.03, 13.38], [-3.91, 7.04, 13.8], [-4.99, 8.81, 14.01], [-0.29, 6.12, 14.47], [-4.68, 10.3, 14.54], [0.48, 1.47, 14.65], [-3.21, 10.32, 15.25], [-2.83, 7.26, 15.57], [1.17, 4.26, 15.61], [-0.3, 4.98, 15.63], [-3.14, 7.79, 17.06], [-4.6, 8.5, 17.08], [-0.61, 5.51, 17.12], [-0.22, 2.44, 17.44], [-3.91, 11.3, 18.04], [1.25, 2.46, 18.16], [-3.14, 6.64, 18.22], [1.56, 3.95, 18.68], [0.48, 5.73, 18.89], [-5.78, 7.73, 19.31], [-1.19, 5.06, 19.81], [-2.16, 7.07, 20.23], [-3.22, 8.84, 20.46], [1.44, 6.18, 20.95], [-2.94, 10.35, 20.98], [-4.79, 7.92, 21.05], [0.24, 3.97, 21.74], [-6.35, 7.26, 21.94], [-4.15, 10.68, 22.03], [1.45, 5.01, 22.08], [0.41, 1.26, 23.45], [-2.74, 8.56, 23.74], [1.2, 5.52, 23.61], [-5.39, 8.67, 23.89], [-0.19, 5.07, 24.87], [-4.02, 8.52, 24.71], [-6.64, 6.49, 24.55], [-3.99, 9.94, 25.55], [2.21, 6.1, 25.19], [-4.0, 7.29, 25.82], [-4.95, 5.27, 6.9], [-0.32, 6.94, 7.54], [-1.33, 8.87, 7.4], [-2.0, 6.35, 8.32], [-1.31, 10.44, 7.87], [-0.99, 1.72, 8.57], [-3.57, 4.19, 8.89], [0.79, 7.51, 9.1], [-2.69, 10.4, 8.87], [-2.2, 5.01, 9.18], [0.34, 7.82, 10.62], [-1.19, 8.44, 10.6], [-2.31, 5.38, 10.75], [-2.07, 2.47, 11.14], [-3.91, 4.83, 11.59], [-2.3, 8.87, 11.75], [0.37, 6.61, 11.7], [-1.93, 10.35, 12.26], [-3.01, 12.12, 12.47], [-0.5, 1.28, 12.88], [-2.93, 5.03, 13.38], [1.38, 7.04, 13.8], [0.29, 8.81, 14.01], [-5.57, 6.12, 14.47], [-2.94, 3.88, 14.54], [-1.27, 7.89, 14.65], [-1.47, 3.9, 15.25], [2.46, 7.26, 15.57], [-4.11, 4.26, 15.61], [-2.04, 11.4, 15.63], [-1.39, 1.36, 17.06], [0.68, 8.5, 17.08], [-5.89, 5.51, 17.12], [-1.96, 8.87, 17.44], [-2.16, 4.87, 18.04], [-0.49, 8.89, 18.16], [2.14, 6.64, 18.22], [-3.72, 3.95, 18.68], [-4.81, 5.73, 18.89], [-0.5, 7.73, 19.31], [-2.93, 11.49, 19.81], [-0.42, 0.64, 20.23], [-1.47, 2.43, 20.44], [-3.83, 6.15, 20.83], [-1.2, 3.93, 20.98], [0.49, 7.98, 21.06], [-1.48, 10.38, 21.7], [-1.05, 7.42, 22.02], [-2.41, 4.28, 22.03], [-3.86, 5.05, 22.04], [-1.27, 7.87, 23.55], [-1.01, 2.06, 23.55], [-4.11, 5.75, 23.45], [-0.08, 8.89, 24.01], [-5.57, 6.06, 26.17], [-2.12, 2.57, 24.63], [-1.3, 6.65, 24.61], [-1.83, 4.09, 25.1], [-2.97, 5.68, 24.91], [1.61, 7.99, 25.89], [0.43, 2.72, 41.04], [1.85, 4.35, 41.1], [1.99, 6.97, 39.82], [-1.53, 2.94, 39.57], [0.5, 5.23, 39.13], [0.55, 2.9, 38.31], [2.32, 4.88, 37.54], [-2.19, 2.18, 37.28], [0.5, 2.85, 36.18], [0.54, 5.28, 35.84], [-0.97, 1.13, 35.34], [2.62, 5.24, 34.56], [-1.48, 2.97, 33.74], [-0.09, 4.55, 33.53], [2.58, 5.21, 32.41], [-0.91, 1.22, 32.09], [1.11, 3.48, 31.62], [-1.18, 3.32, 30.78], [0.63, 5.32, 30.07], [1.98, 6.93, 29.81], [-1.25, 3.29, 28.6], [1.16, 3.55, 28.5], [0.91, 7.88, 27.86], [0.87, 5.48, 27.06], [-1.91, 4.87, 41.04], [-0.49, 6.49, 41.1], [-0.35, 9.11, 39.82], [-3.87, 5.08, 39.57], [-1.84, 7.37, 39.13], [-1.79, 5.04, 38.31], [-0.02, 7.03, 37.54], [-4.53, 4.32, 37.28], [-1.84, 4.99, 36.18], [-1.8, 7.42, 35.84], [-3.31, 3.28, 35.34], [0.28, 7.38, 34.56], [-3.82, 5.11, 33.74], [-2.43, 6.69, 33.53], [0.23, 7.36, 32.41], [-3.26, 3.36, 32.08], [-1.24, 5.64, 31.61], [-3.51, 5.45, 30.78], [-1.74, 7.49, 30.02], [-0.32, 9.06, 29.72], [-3.53, 5.43, 28.57], [-1.15, 5.75, 28.46], [-1.54, 10.2, 27.93], [-1.34, 7.91, 27.19], [-4.25, 7.01, 41.04], [-2.84, 8.63, 41.1], [-2.7, 11.25, 39.82], [-6.21, 7.22, 39.57], [-4.18, 9.51, 39.13], [-4.13, 7.18, 38.31], [-2.36, 9.17, 37.54], [-6.87, 6.46, 37.28], [-4.19, 7.13, 36.18], [-4.14, 9.57, 35.84], [-5.66, 5.42, 35.34], [-2.06, 9.52, 34.56], [-6.16, 7.25, 33.74], [-4.77, 8.83, 33.53], [-2.1, 9.49, 32.41], [-5.6, 5.5, 32.09], [-3.58, 7.76, 31.6], [-5.86, 7.59, 30.79], [-4.05, 9.57, 30.04], [-2.67, 11.17, 29.81], [-5.93, 7.55, 28.59], [-3.51, 7.86, 28.36], [3.14, 5.79, 28.04], [-3.81, 10.01, 27.15]], "relaxed_positions_A": [[0.34, 5.27, 6.9], [-5.6, 6.94, 7.54], [0.41, 2.44, 7.4], [3.28, 6.35, 8.32], [0.43, 4.02, 7.87], [-2.74, 8.15, 8.57], [1.71, 4.19, 8.89], [-4.49, 7.51, 9.1], [-0.94, 3.98, 8.87], [-3.94, 11.44, 9.18], [-4.94, 7.82, 10.62], [0.55, 2.02, 10.6], [-4.05, 11.81, 10.75], [-3.81, 8.9, 11.14], [1.37, 4.83, 11.59], [-0.55, 2.44, 11.75], [-4.92, 6.61, 11.7], [-0.18, 3.92, 12.26], [-1.27, 5.7, 12.47], [-2.24, 7.7, 12.88], [2.35, 5.03, 13.38], [-3.91, 7.04, 13.8], [-4.99, 8.81, 14.01], [-0.29, 6.12, 14.47], [-4.68, 10.3, 14.54], [0.48, 1.47, 14.65], [-3.21, 10.32, 15.25], [-2.83, 7.26, 15.57], [1.17, 4.26, 15.61], [-0.3, 4.98, 15.63], [-3.14, 7.79, 17.06], [-4.6, 8.5, 17.08], [-0.61, 5.51, 17.12], [-0.22, 2.44, 17.44], [-3.91, 11.3, 18.04], [1.25, 2.46, 18.16], [-3.14, 6.64, 18.22], [1.56, 3.95, 18.68], [0.48, 5.73, 18.89], [-5.78, 7.73, 19.31], [-1.19, 5.06, 19.81], [-2.16, 7.07, 20.23], [-3.21, 8.85, 20.46], [1.45, 6.18, 20.94], [-2.93, 10.35, 20.99], [-4.78, 7.93, 21.04], [0.24, 3.96, 21.74], [-6.34, 7.27, 21.93], [-4.15, 10.68, 22.03], [1.45, 5.0, 22.07], [0.43, 1.24, 23.45], [-2.74, 8.56, 23.75], [1.21, 5.51, 23.6], [-5.39, 8.65, 23.92], [-0.21, 5.03, 24.81], [-4.01, 8.52, 24.73], [-6.62, 6.45, 24.53], [-4.0, 9.94, 25.56], [2.24, 6.02, 25.18], [-3.98, 7.33, 25.88], [-4.95, 5.27, 6.9], [-0.32, 6.94, 7.54], [-1.33, 8.87, 7.4], [-2.0, 6.35, 8.32], [-1.31, 10.44, 7.87], [-0.99, 1.72, 8.57], [-3.57, 4.19, 8.89], [0.79, 7.51, 9.1], [-2.69, 10.4, 8.87], [-2.2, 5.01, 9.18], [0.34, 7.82, 10.62], [-1.19, 8.44, 10.6], [-2.31, 5.38, 10.75], [-2.07, 2.47, 11.14], [-3.91, 4.83, 11.59], [-2.3, 8.87, 11.75], [0.37, 6.61, 11.7], [-1.93, 10.35, 12.26], [-3.01, 12.12, 12.47], [-0.5, 1.28, 12.88], [-2.93, 5.03, 13.38], [1.38, 7.04, 13.8], [0.29, 8.81, 14.01], [-5.57, 6.12, 14.47], [-2.94, 3.88, 14.54], [-1.27, 7.89, 14.65], [-1.47, 3.9, 15.25], [2.46, 7.26, 15.57], [-4.11, 4.26, 15.61], [-2.04, 11.4, 15.63], [-1.39, 1.36, 17.06], [0.68, 8.5, 17.08], [-5.89, 5.51, 17.12], [-1.96, 8.87, 17.44], [-2.16, 4.87, 18.04], [-0.49, 8.89, 18.16], [2.14, 6.64, 18.22], [-3.72, 3.95, 18.68], [-4.81, 5.73, 18.89], [-0.5, 7.73, 19.31], [-2.93, 11.49, 19.81], [-0.42, 0.64, 20.23], [-1.48, 2.43, 20.45], [-3.83, 6.15, 20.83], [-1.21, 3.93, 20.99], [0.49, 7.97, 21.06], [-1.48, 10.4, 21.72], [-1.06, 7.42, 22.02], [-2.41, 4.29, 22.04], [-3.85, 5.07, 22.06], [-1.28, 7.85, 23.55], [-1.01, 2.03, 23.56], [-4.09, 5.79, 23.46], [-0.07, 8.85, 24.0], [-5.48, 5.95, 26.08], [-2.12, 2.53, 24.64], [-1.31, 6.6, 24.58], [-1.83, 4.05, 25.11], [-2.99, 5.64, 24.96], [1.61, 7.97, 25.91], [0.4, 2.73, 41.02], [1.82, 4.35, 41.09], [1.95, 6.97, 39.8], [-1.56, 2.94, 39.55], [0.47, 5.23, 39.11], [0.52, 2.9, 38.29], [2.29, 4.89, 37.53], [-2.22, 2.19, 37.26], [0.47, 2.85, 36.16], [0.51, 5.29, 35.83], [-1.0, 1.14, 35.33], [2.59, 5.25, 34.55], [-1.51, 2.98, 33.73], [-0.12, 4.55, 33.51], [2.56, 5.22, 32.4], [-0.94, 1.23, 32.08], [1.08, 3.5, 31.59], [-1.21, 3.32, 30.78], [0.59, 5.35, 30.05], [1.93, 6.93, 29.77], [-1.31, 3.32, 28.63], [1.1, 3.55, 28.48], [0.87, 7.92, 27.84], [0.87, 5.46, 27.02], [-1.94, 4.87, 41.02], [-0.53, 6.49, 41.09], [-0.39, 9.11, 39.8], [-3.9, 5.08, 39.55], [-1.87, 7.37, 39.11], [-1.82, 5.04, 38.29], [-0.05, 7.03, 37.53], [-4.56, 4.33, 37.26], [-1.88, 4.99, 36.16], [-1.84, 7.43, 35.83], [-3.35, 3.28, 35.33], [0.25, 7.39, 34.55], [-3.85, 5.12, 33.73], [-2.46, 6.7, 33.51], [0.2, 7.37, 32.4], [-3.28, 3.37, 32.06], [-1.27, 5.65, 31.58], [-3.55, 5.46, 30.73], [-1.77, 7.5, 29.98], [-0.37, 9.06, 29.7], [-3.55, 5.45, 28.55], [-1.15, 5.76, 28.39], [-1.52, 10.19, 27.82], [-1.36, 7.95, 27.15], [-4.28, 7.01, 41.02], [-2.87, 8.64, 41.09], [-2.73, 11.25, 39.8], [-6.25, 7.23, 39.55], [-4.22, 9.52, 39.11], [-4.16, 7.19, 38.29], [-2.39, 9.17, 37.53], [-6.9, 6.47, 37.26], [-4.22, 7.13, 36.16], [-4.18, 9.57, 35.83], [-5.69, 5.42, 35.33], [-2.1, 9.53, 34.55], [-6.19, 7.26, 33.73], [-4.81, 8.84, 33.51], [-2.13, 9.5, 32.39], [-5.62, 5.51, 32.07], [-3.61, 7.78, 31.57], [-5.91, 7.61, 30.76], [-4.07, 9.59, 30.0], [-2.71, 11.17, 29.73], [-5.93, 7.54, 28.58], [-3.53, 7.88, 28.32], [3.11, 5.85, 27.93], [-3.82, 10.08, 27.17]], "largest_force_eV_per_A": 0.078}, "notes_on_the_results": {"warnings": ["The joined cell has rearranged, moving an atom of Zn in ZnSiO₃ by 1.9 Å, and another search could end elsewhere."]}, "run_times": ["structure search with the learned potential PET-MAD and D3 (192 atoms): 655 s on 16 vCPUs (AMD EPYC).", "r²SCAN+rVV10 potentials and edges of a bulk crystal in our DFT code (20 atoms): 7 s on 16 vCPUs (AMD EPYC).", "HSE06 band edges of a bulk crystal in our DFT code (20 atoms): 13 s on 16 vCPUs (AMD EPYC).", "r²SCAN+rVV10 relaxation of a slab in our DFT code, 3 runs (72 to 192 atoms): 47 to 520 s each on 16 vCPUs (AMD EPYC, Intel Xeon).", "r²SCAN+rVV10 single point of a slab in our DFT code (192 atoms): 252 s on 60 vCPUs (Intel Xeon).", "r²SCAN+rVV10 single point of a slab in our DFT code, 2 runs (72 to 120 atoms): 96 to 133 s each on 16 vCPUs (Intel Xeon)."]}